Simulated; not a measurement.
{"material": "P2₁2₁2₁ Ag₂GeO₃(011) on P-4m2 InGaSb₂(100) [zincblende (110)]", "family": "junctions of semiconductors and insulators", "design": {"substrate": "InGaSb2", "film": "Ag2GeO3", "fit": 1}, "method": "One abrupt interface between two stoichiometric slabs in vacuum, at 0 K, with the film strained to the substrate. Indices are on the axes of each space group's standard setting. Each crystal was relaxed beforehand in r²SCAN+rVV10 in VASP. The learned potential PET-MAD ranked its faces and endings, and with D3 chose the arrangement, and but for magnetic metals and some other magnets set the film's thinning and inner displacements and each slab's far face, which DFT holds as they are. r²SCAN+rVV10 in our DFT code (PAW, 480 eV, dipole correction) relaxed up to 6 Å on each side of the interface, and the same atoms of each slab alone, for up to three pairs of endings. The values are those of the pair with the highest work of separation less the cost of its two cuts, which is the potential's less what the bare slabs gain in DFT. Band edges are those of the unstrained bulk crystals in HSE06, plus any spin–orbit shift from r²SCAN in VASP, lined up by the atoms' potentials in each slab's middle, and followed to the interface along any field there.", "check_against_measurements": {"summary": "The valence offsets were compared with published measurements on 103 pairs, whatever face was measured, and the conduction offsets on 40, many of them derived from measured gaps. They were 0.91 and 0.93 eV off (root mean square). Half of the valence offsets were within 0.38 eV, but 19 missed by over 1 eV, and the worst by 3.9 eV. Sorted afterwards, those with a face that is said to be made neutral by a partly filled plane, or with a warning of a field, did no better than predicting no change, and those with a gap of over 6 eV were about 1.2 eV off. The work and the dipole are unchecked. About a fifth of the library was added after this comparison: most of its magnets, ordered alloys and semimetals, every crystal of over 24 atoms, and those with Pr, Nd or a noble gas.", "properties": {"valence offset": {"bar": "missed, with a mean error in a change of 0.92 eV, against a bar of 0.35 and 1.76 for predicting no change", "least_change_taken_as_resolved": "0.95 eV"}, "conduction offset": {"bar": "missed, with a mean error in a change of 0.70 eV, against a bar of 0.35 and 1.42 for predicting no change", "least_change_taken_as_resolved": "0.95 eV"}}}, "warnings": ["Under this face, InGaSb₂'s ordered cell has planes with unlike shares of In and Ga, where a random alloy's are alike. So its bare levels and the values belong to this ordering and ending, and needn't be the alloy's.", "InGaSb₂ is a small ordered cell, which stands for a crystal whose mixed atoms are usually disordered. Its gap and band edges may differ from a random one's by a few tenths of an eV.", "Nothing tests how far the two crystals would react in time, or whether this interface could be grown. Other faces, endings or oxygen contents can give very different values."], "caution": "Some of these results are doubtful; see the notes after them.", "substrate": {"formula": "InGaSb2", "space_group": "P-4m2", "lattice_lengths_A": [4.445, 4.445, 6.388], "face": "(100)", "cells_in_the_ending": 1, "outer_planes_before_relaxing": "InSb, GaSb at 2.2 Å", "on_the_relaxed_bare_face": "each element's outermost atom lies at a depth of 0.0 Å for Sb, 0.7 Å for In and 2.4 Å for Ga", "hse06_gap_eV": 0.11, "r2scan_rvv10_gap_without_spin_orbit_coupling_eV": 0.06, "spin_orbit_coupling_included": true, "bare_ionisation_energy_eV": 4.44, "bare_electron_affinity_eV": 4.33}, "film": {"formula": "Ag2GeO3", "space_group": "P2_12_12_1", "lattice_lengths_A": [4.652, 6.931, 10.489], "face": "(011)", "cells_in_the_ending": 1, "outer_planes_before_relaxing": "Ag, AgO at 0.6 Å, O₂ at 1.1 Å, Ag at 1.4 Å (the cut goes through a plane of Ag₂, and leaves it partly filled, with Ag)", "on_the_relaxed_bare_face": "each element's outermost atom lies at a depth of 0.0 Å for Ag, 0.1 Å for O and 1.1 Å for Ge", "note": "The lattice lengths are the unstrained crystal's, and the bare levels the strained film's.", "hse06_gap_eV": 1.24, "r2scan_rvv10_gap_without_spin_orbit_coupling_eV": 0.4, "spin_orbit_coupling_included": true, "bare_ionisation_energy_eV": 6.19, "bare_electron_affinity_eV": 4.95}, "fit": "1 cell of Ag₂GeO₃(011) on 2 of InGaSb₂(100), with [100] along [010], in 56.8 Å² and 136 atoms; the film is strained by +1.6% and −4.5% in the plane and +2.6% along its normal", "values": {"valence_offset_eV": -1.38, "conduction_offset_eV": -0.25, "work_of_separation_J_per_m2": 1.44, "shortest_distance_across_A": 2.15, "interface_dipole_eV": 0.36, "alignment": "a broken gap (type III), with the lower conduction edge in Ag₂GeO₃ and the higher valence edge in InGaSb₂"}, "standard_errors": {"valence_offset_eV": 0.2, "conduction_offset_eV": 0.2, "interface_dipole_eV": 0.2}, "definitions": {"valence_offset_eV": "The film's valence edge less the substrate's.", "conduction_offset_eV": "The film's conduction edge less the substrate's.", "work_of_separation_J_per_m2": "The energy to part the interface into two relaxed slabs, with the film still strained.", "shortest_distance_across_A": "The shortest distance between an atom of the substrate and one of the film.", "interface_dipole_eV": "How far joining raises the film's levels against the substrate's, from where a common vacuum level puts them.", "standard_errors": "Rough allowances for tied endings, a field in a slab, charge in r²SCAN's bands or a semimetal's gap on the k-mesh. They aren't statistical, and leave out the method's own error."}, "search": ["the learned potential PET-MAD, with D3's dispersion, relaxed 96 placings of 6 pairs of endings, and has a work of separation of 1.38 J/m² for this one", "InGaSb₂ ends, before relaxing and in one cell of its face, in InSb, GaSb at 2.2 Å", "Ag₂GeO₃ ends, before relaxing and in one cell of its face, in Ag, AgO at 0.6 Å, O₂ at 1.1 Å, Ag at 1.4 Å (the cut goes through a plane of Ag₂, and leaves it partly filled, with Ag)", "InGaSb₂'s indices are on its ordered cell's axes, and its (100) is the (110) face of its parent zincblende", "Ag₂GeO₃ is chiral, and the search may have laid it in either hand"], "other_endings": ["in the same DFT with InGaSb₂ ending in GaSb, InSb at 2.2 Å, which ranks 0.06 J/m² behind: valence offset −1.39 eV, conduction offset −0.27 eV, dipole +0.20 eV and work of separation 1.38 J/m², with a bare ionisation energy of 4.59 eV for InGaSb₂ and O–Ga nearest across (its joined cell's furthest atom, of O, moved 0.86 Å; less sure, for charge in r²SCAN's own bands)", "in the same DFT with Ag₂GeO₃ ending in Ag, Ag at 0.5 Å, O at 1.2 Å, O₂ at 1.6 Å (the cut goes through a plane of Ag₂, and leaves it partly filled, with Ag), which ranks 0.07 J/m² behind: valence offset −1.30 eV, conduction offset −0.18 eV, dipole −0.39 eV and work of separation 1.36 J/m², with a bare ionisation energy of 5.36 eV for Ag₂GeO₃ and O–In nearest across (its joined cell's furthest atom, of Ag, moved 2.79 Å; less sure, for charge in r²SCAN's own bands, a rearranged joined cell and a rearranged bare slab)"], "bonding": "shortest distance across 2.15 Å (O–In, the film's atom first); contacts within 1.17 times their covalent radii and 0.7 Å of both atoms' shortest: O–In 3.5 per nm² at 2.15–2.16 Å, Ag–Sb 8.8 per nm² at 2.65–3.23 Å", "structure": {"cell_A": [[4.445, 0.0, 0.0], [0.0, 12.776, 0.0], [0.0, 0.0, 57.6]], "symbols": "Ga Sb In Sb Ga Sb In Sb Ga Sb In Sb Ga Sb In Sb Ga Sb In Sb Ga Sb In Sb Ga Sb In Sb Ga Sb In Sb Ga Sb In Sb Ga Sb In Sb Ag Ag O O O Ag Ge O Ag O Ge O O Ge O Ag O Ge Ag O O O Ag Ag Ag Ag O O O Ag Ge O Ag O Ge O O Ge O Ag O Ge Ag O O O Ag Ag Ag Ag O O O Ag Ge O Ag O Ge O O Ge O Ag O Ge Ag O O O Ag Ag Ag Ag O O O Ag Ge O Ag O Ge O O Ge O Ag O Ge Ag O O O Ag Ag", "substrate_atoms": 40, "positions_from_the_learned_potential_A": [[2.22, 2.76, 7.38], [4.44, 1.56, 6.52], [0.0, 0.08, 8.95], [2.22, 4.74, 9.12], [2.22, 3.19, 11.28], [0.0, 1.71, 11.28], [0.0, 0.0, 13.5], [2.22, 4.68, 13.5], [2.22, 3.19, 15.73], [0.0, 1.71, 15.73], [0.0, 0.0, 17.95], [2.22, 4.68, 17.95], [2.22, 3.19, 20.17], [0.0, 1.71, 20.17], [4.41, 12.77, 22.41], [2.22, 4.72, 22.33], [2.21, 3.23, 24.49], [4.43, 1.72, 24.62], [0.07, 0.23, 27.03], [1.89, 4.54, 26.69], [2.22, 9.15, 7.38], [4.44, 7.95, 6.52], [0.0, 6.47, 8.95], [2.22, 11.12, 9.12], [2.22, 9.58, 11.28], [0.0, 8.1, 11.28], [0.0, 6.39, 13.5], [2.22, 11.07, 13.5], [2.22, 9.58, 15.73], [0.0, 8.1, 15.73], [0.0, 6.39, 17.95], [2.22, 11.07, 17.95], [2.22, 9.58, 20.17], [0.0, 8.1, 20.17], [0.0, 6.45, 22.45], [2.19, 11.08, 22.38], [2.28, 9.69, 24.65], [0.04, 8.2, 24.68], [4.05, 6.31, 26.71], [2.27, 11.04, 26.96], [2.37, 10.87, 51.08], [1.86, 3.23, 50.95], [1.56, 6.41, 50.96], [3.05, 8.94, 50.78], [2.44, 0.13, 50.79], [0.13, 5.19, 50.14], [2.19, 7.67, 49.99], [0.69, 1.75, 49.56], [4.38, 10.44, 49.45], [3.29, 3.76, 49.26], [1.84, 0.42, 49.22], [3.29, 6.86, 48.8], [1.12, 8.48, 48.77], [4.07, 2.47, 48.36], [1.12, 11.91, 48.26], [1.92, 4.86, 47.86], [2.93, 1.16, 47.99], [4.38, 7.7, 47.69], [2.42, 10.42, 47.32], [0.39, 3.04, 46.93], [0.71, 6.41, 46.79], [3.66, 8.83, 46.61], [4.33, 12.36, 46.36], [3.88, 4.98, 45.81], [1.66, 1.78, 45.76], [2.11, 7.16, 45.26], [1.33, 10.79, 45.07], [2.94, 0.35, 44.72], [2.73, 3.67, 44.58], [0.2, 9.12, 44.34], [2.12, 11.81, 43.92], [0.81, 5.54, 43.65], [4.18, 1.9, 43.59], [3.36, 7.6, 43.42], [1.96, 4.26, 43.16], [3.26, 10.87, 42.93], [1.04, 12.54, 42.71], [4.18, 6.37, 42.48], [1.14, 3.04, 42.22], [1.96, 8.74, 42.06], [3.03, 5.1, 41.99], [4.34, 11.6, 41.72], [2.43, 1.52, 41.31], [0.5, 6.97, 41.05], [0.72, 10.28, 40.92], [3.55, 12.62, 40.57], [4.33, 3.48, 40.38], [3.88, 8.86, 39.88], [1.66, 5.66, 39.83], [2.11, 11.04, 39.33], [1.33, 1.9, 39.14], [2.94, 4.24, 38.79], [2.73, 7.55, 38.65], [0.2, 0.22, 38.4], [2.12, 2.92, 37.99], [0.81, 9.42, 37.72], [4.18, 5.78, 37.65], [3.36, 11.48, 37.49], [1.96, 8.15, 37.23], [3.26, 1.98, 37.0], [1.04, 3.65, 36.78], [4.18, 10.25, 36.55], [1.14, 6.92, 36.29], [1.96, 12.62, 36.13], [3.03, 8.98, 36.06], [4.34, 2.71, 35.79], [2.43, 5.4, 35.38], [0.5, 10.85, 35.12], [0.72, 1.39, 34.99], [3.55, 3.73, 34.64], [4.33, 7.36, 34.45], [3.88, 12.75, 33.95], [1.66, 9.54, 33.9], [2.14, 2.08, 33.29], [1.28, 5.73, 33.18], [2.9, 8.11, 32.87], [2.74, 11.41, 32.78], [0.17, 3.95, 32.48], [2.12, 6.76, 32.1], [0.92, 0.44, 31.57], [4.18, 9.47, 31.77], [3.47, 2.34, 31.31], [1.99, 11.82, 31.29], [3.32, 5.81, 31.21], [1.16, 7.44, 30.74], [4.18, 1.04, 30.4], [1.18, 10.48, 30.53], [2.04, 3.58, 30.36], [3.11, 12.45, 30.05], [0.0, 6.34, 29.95], [2.21, 8.92, 28.91], [0.33, 1.43, 28.79], [0.7, 4.87, 29.41], [3.84, 7.29, 28.62], [4.39, 10.63, 28.64], [3.85, 3.42, 28.11]], "relaxed_positions_A": [[2.22, 2.76, 7.38], [4.44, 1.56, 6.52], [0.0, 0.08, 8.95], [2.22, 4.74, 9.12], [2.22, 3.19, 11.28], [0.0, 1.71, 11.28], [0.0, 0.0, 13.5], [2.22, 4.68, 13.5], [2.22, 3.19, 15.73], [0.0, 1.71, 15.73], [0.0, 0.0, 17.95], [2.22, 4.68, 17.95], [2.22, 3.19, 20.17], [0.0, 1.71, 20.17], [4.41, 12.79, 22.42], [2.22, 4.73, 22.33], [2.18, 3.23, 24.5], [4.41, 1.72, 24.66], [0.08, 0.2, 27.06], [1.94, 4.59, 26.7], [2.22, 9.15, 7.38], [4.44, 7.95, 6.52], [0.0, 6.47, 8.95], [2.22, 11.12, 9.12], [2.22, 9.58, 11.28], [0.0, 8.1, 11.28], [0.0, 6.39, 13.5], [2.22, 11.07, 13.5], [2.22, 9.58, 15.73], [0.0, 8.1, 15.73], [0.0, 6.39, 17.95], [2.22, 11.07, 17.95], [2.22, 9.58, 20.17], [0.0, 8.1, 20.17], [-0.0, 6.45, 22.46], [2.2, 11.1, 22.37], [2.27, 9.72, 24.64], [0.04, 8.23, 24.68], [4.11, 6.32, 26.68], [2.27, 11.06, 26.97], [2.37, 10.87, 51.06], [1.87, 3.22, 50.93], [1.57, 6.4, 50.94], [3.06, 8.94, 50.76], [2.45, 0.13, 50.77], [0.13, 5.18, 50.12], [2.2, 7.67, 49.98], [0.7, 1.74, 49.54], [4.39, 10.43, 49.43], [3.29, 3.75, 49.25], [1.84, 0.42, 49.2], [3.29, 6.86, 48.78], [1.12, 8.47, 48.75], [4.07, 2.47, 48.34], [1.13, 11.91, 48.24], [1.92, 4.85, 47.84], [2.94, 1.16, 47.98], [4.39, 7.69, 47.67], [2.43, 10.41, 47.3], [0.39, 3.03, 46.91], [0.72, 6.41, 46.77], [3.67, 8.83, 46.59], [4.34, 12.35, 46.34], [3.89, 4.97, 45.79], [1.67, 1.77, 45.74], [2.11, 7.16, 45.24], [1.33, 10.78, 45.05], [2.95, 0.35, 44.7], [2.73, 3.66, 44.56], [0.2, 9.11, 44.32], [2.12, 11.8, 43.91], [0.81, 5.53, 43.63], [4.19, 1.89, 43.57], [3.36, 7.59, 43.4], [1.96, 4.26, 43.14], [3.26, 10.86, 42.92], [1.04, 12.54, 42.69], [4.18, 6.37, 42.46], [1.15, 3.03, 42.2], [1.96, 8.73, 42.04], [3.04, 5.09, 41.98], [4.35, 11.6, 41.7], [2.43, 1.51, 41.29], [0.51, 6.96, 41.04], [0.73, 10.27, 40.91], [3.56, 12.61, 40.56], [4.34, 3.47, 40.36], [3.89, 8.86, 39.86], [1.67, 5.65, 39.81], [2.11, 11.04, 39.31], [1.33, 1.89, 39.12], [2.95, 4.23, 38.77], [2.73, 7.54, 38.63], [0.2, 0.22, 38.39], [2.12, 2.91, 37.98], [0.81, 9.42, 37.7], [4.19, 5.77, 37.64], [3.36, 11.47, 37.47], [1.96, 8.14, 37.21], [3.26, 1.97, 36.99], [1.04, 3.65, 36.76], [4.18, 10.25, 36.53], [1.15, 6.92, 36.27], [1.96, 12.62, 36.11], [3.04, 8.97, 36.04], [4.35, 2.7, 35.77], [2.43, 5.39, 35.36], [0.51, 10.84, 35.11], [0.73, 1.38, 34.98], [3.56, 3.72, 34.63], [4.34, 7.35, 34.43], [3.89, 12.74, 33.93], [1.67, 9.54, 33.88], [2.15, 2.08, 33.27], [1.28, 5.75, 33.19], [2.91, 8.1, 32.84], [2.77, 11.38, 32.79], [0.17, 3.97, 32.48], [2.12, 6.75, 32.08], [0.95, 0.44, 31.6], [4.19, 9.46, 31.74], [3.49, 2.34, 31.32], [2.0, 11.8, 31.31], [3.32, 5.78, 31.21], [1.15, 7.4, 30.72], [4.21, 1.03, 30.42], [1.21, 10.46, 30.55], [2.03, 3.55, 30.39], [3.14, 12.44, 30.08], [-0.0, 6.29, 29.93], [2.19, 8.87, 28.85], [0.37, 1.41, 28.82], [0.68, 4.8, 29.4], [3.84, 7.24, 28.61], [4.38, 10.59, 28.67], [3.77, 3.33, 28.13]], "largest_force_eV_per_A": 0.031}, "notes_on_the_results": {"warnings": ["r²SCAN inverts InGaSb₂'s bands, at least with spin–orbit coupling, so its shifts are those of its p and s levels at Γ, which were told apart once beforehand. Its edges are less sure for that.", "Ag₂GeO₃'s bare levels, and so the dipole, are those of its partly filled plane, and may be far from a real surface's. So may the line-up, where the crystals hardly bond.", "In r²SCAN's narrower gaps the two crystals' bands overlap, so charge that passes between them may make the offsets too small."]}, "run_times": ["structure search with the learned potential PET-MAD and D3 (136 atoms): 699 s on 16 vCPUs (AMD EPYC).", "r²SCAN+rVV10 potentials and edges of a bulk crystal in our DFT code, 2 runs (4 to 24 atoms): 4 to 10 s each on 16 vCPUs (AMD EPYC).", "HSE06 band edges of a bulk crystal in our DFT code (4 atoms): 6 s on 16 vCPUs (AMD EPYC).", "HSE06 band edges of a bulk crystal in our DFT code (24 atoms): 21 s on 60 vCPUs (AMD EPYC).", "r²SCAN+rVV10 relaxation of a slab in our DFT code, 7 runs (40 to 136 atoms): 82 to 871 s each on 16 vCPUs (Intel Xeon).", "r²SCAN+rVV10 single point of a slab in our DFT code, 7 runs (40 to 136 atoms): 64 to 379 s each on 16 vCPUs (Intel Xeon)."]}